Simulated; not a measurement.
{"formula": "In4SiS4", "space_group": "Cc", "property": "band gap", "method": {"name": "HSE06, without phonons or spin–orbit coupling, but for the values that name the coupling", "program": "dft", "known_error": "In our tests on 150 semiconductors to which it gave 1 to 4 eV, HSE06 missed the measured gap by 0.3 eV on average, and was up to about 1 eV too narrow in ionic ones."}, "notes": ["HSE06's band edges were sought on its k-mesh, at points where the ground state's bands lie at or near their edges, and where its own levels pointed to a narrower gap. So a place that symmetry doesn't fix is usually taken from those bands, and is only rough.", "Coordinates of k are in the reciprocal axes of the conventional cell."], "caution": "The crystal's structure or ground state is in some doubt; see the notes after the results.", "values": {"band_gap_eV": 1.2, "gap_type": "indirect", "valence_top_at": "near k = (0, 0.46, 0)", "conduction_bottom_at": "near k = (0.3, 0, −0.1)", "least_direct_gap_eV": 1.3, "least_direct_gap_at": "zone-boundary point k = (0.5, 0.5, 0)", "band_gap_with_spin_orbit_eV": 1.18}, "structure": {"cell": {"a": 13.619, "b": 10.829, "c": 6.843, "beta": 115.15}, "sites": [["In", "4a", 0, 0.1101, 0], ["In", "4a", 0.1755, 0.3877, 0.2787], ["In", "4a", 0.0449, 0.3902, 0.5886], ["In", "4a", 0.2329, 0.1072, 0.4587], ["Si", "4a", 0.3114, 0.2576, 0.9741], ["S", "4a", 0.1522, 0.19, 0.7898], ["S", "4a", 0.3097, 0.4426, 0.0816], ["S", "4a", 0.4018, 0.2462, 0.7841], ["S", "4a", 0.3974, 0.1483, 0.2538]], "relaxed_in": "r²SCAN+rVV10", "starting_structure": "a guess, made by putting other elements into another crystal's structure, and relaxing or resizing it with learned potentials"}, "ground_state": {"method": "r²SCAN+rVV10", "program": "dft", "energy_above_hull_meV_per_atom": 93, "band_gap_eV": 0.98, "magnetic_order": "none"}, "notes_on_the_results": {"notes": ["The gap with spin–orbit coupling is HSE06's, less the 0.02 eV that the coupling takes from the gap in r²SCAN on this structure.", "The remaining notes are on the crystal's structure and ground state.", "The crystal's relaxation moved far from the starting structure."]}, "run_times": {"this_property": ["HSE06 single point with band energies (18 atoms, 36 k-points, bands at 6 k-points): 64 s on 32 vCPUs (AMD EPYC).", "r²SCAN single point (18 atoms, 24 k-points): 30 s on 4 vCPUs (AMD EPYC).", "r²SCAN single point (18 atoms, 96 k-points): 18 s on 16 vCPUs (AMD EPYC).", "r²SCAN single point with band energies, 3 runs (18 atoms, 24 k-points): from 14 s (bands at 23 k-points) to 23 s (bands at 67 k-points) on 16 vCPUs (AMD EPYC), summing to 56 s.", "r²SCAN single point with band energies (18 atoms, 24 k-points, bands at 15 k-points): 46 s on 4 vCPUs (AMD EPYC).", "r²SCAN+SOC single point with band energies (18 atoms, 24 k-points, with a search for the band edges over many further k-points): 90 s on 16 vCPUs (AMD EPYC).", "Together these used 83 vCPU-minutes.", "Of these, the runs added for a study of the band edges with spin–orbit coupling (methods run: r²SCAN, r²SCAN+SOC) used 49 vCPU-minutes.", "A calculation may also rest on runs that weren't added for it."]}}